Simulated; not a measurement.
{"series": "Pairs of Mg on a site of Al with a defect on a site of Al in θ-Al2O3, at the charge 0", "what_changes": "the partner", "about": "These values are gathered from the members' own records, and the series may have further members that aren't given here. A pair of members is compared in the methods that have both. The methods disagree on it if two put it in opposite orders, each by more than any stated margin, and it's otherwise too close to tell if one is within that margin. Signs are counted likewise. A percentage is null where the mean size is within the margin. Agreement between methods doesn't show that they're right.", "quantities": [{"quantity": "the relaxation volume, in Å³", "methods_and_checks": ["Plane-wave PAW DFT, from supercells' stresses, with each method on its own lattice. Against measurements, and as a share of their mean size, HSE06 missed the volumes of 12 dopants in Si, Ge, GaAs and diamond by 20% on average, the pressure shifts of 16 levels in Si, Ge, GaAs and InP by 19%, and the traceless dipoles of 6 defects in Si and diamond by 26%, with every clear sign right. Most of those levels' shifts are largely the band's own. No other host was checked, and so no oxide or nitride."], "members": [{"member": "Hf on a site of Al", "HSE06": 15.9, "DD-r²SCAN": 15.6, "r²SCAN": 15.6, "HSEsol": 15.3}, {"member": "Mg on a site of Al", "HSE06": 12.3, "DD-r²SCAN": 12.3, "HSEsol": 11.6}, {"member": "Si on a site of Al", "HSE06": 3.1, "DD-r²SCAN": 2.8, "r²SCAN": 2.9, "HSEsol": 2.9}], "agreement": {"margin": 0.7, "all methods": {"on_each_member's_sign": {"agree": 3, "disagree": 0}, "on_each_pair's_order": {"agree": 3, "disagree": 0}}, "DD-r²SCAN against HSE06": {"on_each_member's_sign": {"agree": 3, "disagree": 0}, "on_each_pair's_order": {"agree": 3, "disagree": 0}, "mean_difference": -0.2, "mean_absolute_difference_as_percent_of_the_mean_size": 1.9, "mean_absolute_difference_in_changes_between_members_as_percent_of_their_mean_size": 2.3}, "HSEsol against HSE06": {"on_each_member's_sign": {"agree": 3, "disagree": 0}, "on_each_pair's_order": {"agree": 3, "disagree": 0}, "mean_difference": -0.5, "mean_absolute_difference_as_percent_of_the_mean_size": 4.8, "mean_absolute_difference_in_changes_between_members_as_percent_of_their_mean_size": 3.9}, "r²SCAN against HSE06": {"on_each_member's_sign": {"agree": 2, "disagree": 0}, "on_each_pair's_order": {"agree": 1, "disagree": 0}, "mean_difference": -0.25, "mean_absolute_difference_as_percent_of_the_mean_size": 2.6, "mean_absolute_difference_in_changes_between_members_as_percent_of_their_mean_size": 0.8}}}]}